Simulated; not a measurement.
{"series": "Pairs of Mg on a site of C with a defect on a site of C in diamond, at the charge 0", "what_changes": "the partner", "about": "These values are gathered from the members' own records, and the series may have further members that aren't given here. A pair of members is compared in the methods that have both. The methods disagree on it if two put it in opposite orders, each by more than any stated margin, and it's otherwise too close to tell if one is within that margin. Signs are counted likewise. A percentage is null where the mean size is within the margin. Agreement between methods doesn't show that they're right.", "quantities": [{"quantity": "the relaxation volume, in Å³", "methods_and_checks": ["Plane-wave PAW DFT, from supercells' stresses, with each method on its own lattice. Against measurements, and as a share of their mean size, HSE06 missed the volumes of 12 dopants in Si, Ge, GaAs and diamond by 20% on average, the pressure shifts of 16 levels in Si, Ge, GaAs and InP by 19%, and the traceless dipoles of 6 defects in Si and diamond by 26%, with every clear sign right. Most of those levels' shifts are largely the band's own. No other host was checked, and so no oxide or nitride."], "members": [{"member": "Al on a site of C", "HSE06": 16.2, "DD-r²SCAN": 16.3, "r²SCAN": 16.7}, {"member": "As on a site of C", "HSE06": 18.4, "DD-r²SCAN": 18.5, "r²SCAN": 19.0}, {"member": "B on a site of C", "HSE06": 10.8, "DD-r²SCAN": 10.8, "r²SCAN": 11.1}, {"member": "Be on a site of C", "HSE06": 10.4, "DD-r²SCAN": 10.4, "r²SCAN": 10.6}, {"member": "Ge on a site of C", "HSE06": 17.2, "DD-r²SCAN": 17.3, "r²SCAN": 17.7}, {"member": "N on a site of C", "HSE06": 9.8, "DD-r²SCAN": 9.9, "r²SCAN": 10.1}, {"member": "O on a site of C", "HSE06": 11.9, "DD-r²SCAN": 12.0, "r²SCAN": 12.2}, {"member": "S on a site of C", "HSE06": 16.0, "DD-r²SCAN": 16.1, "r²SCAN": 16.4}, {"member": "Si on a site of C", "HSE06": 15.0, "DD-r²SCAN": 15.1, "r²SCAN": 15.5}, {"member": "Sn on a site of C", "HSE06": 22.3, "DD-r²SCAN": 22.4, "r²SCAN": 23.0}, {"member": "a vacancy of C", "HSE06": 6.1, "DD-r²SCAN": 6.1, "r²SCAN": 6.1}], "agreement": {"margin": 0.7, "all methods": {"on_each_member's_sign": {"agree": 11, "disagree": 0}, "on_each_pair's_order": {"agree": 52, "disagree": 0, "too_close_to_tell": 3}}, "DD-r²SCAN against HSE06": {"on_each_member's_sign": {"agree": 11, "disagree": 0}, "on_each_pair's_order": {"agree": 52, "disagree": 0, "too_close_to_tell": 3}, "mean_difference": 0.0727, "mean_absolute_difference_as_percent_of_the_mean_size": 0.5, "mean_absolute_difference_in_changes_between_members_as_percent_of_their_mean_size": 0.8}, "r²SCAN against HSE06": {"on_each_member's_sign": {"agree": 11, "disagree": 0}, "on_each_pair's_order": {"agree": 52, "disagree": 0, "too_close_to_tell": 3}, "mean_difference": 0.391, "mean_absolute_difference_as_percent_of_the_mean_size": 2.8, "mean_absolute_difference_in_changes_between_members_as_percent_of_their_mean_size": 4.2}}}]}